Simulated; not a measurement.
{"series": "Adsorption of Si2Cl6 on bare oxides", "what_changes": "the oxide", "about": "These values are gathered from the members' own records, and the series may have further members that aren't given here. A pair of members is compared in the methods that have both. The methods disagree on it if two put it in opposite orders, each by more than any stated margin, and it's otherwise too close to tell if one is within that margin. Signs are counted likewise. A percentage is null where the mean size is within the margin. Agreement between methods doesn't show that they're right.", "quantities": [{"quantity": "adsorption energy, in eV", "methods_and_checks": ["Plane-wave PAW DFT, with one adsorbate in a periodic slab's cell. A learned potential proposed the poses, r²SCAN+rVV10 relaxed the best, and the other functionals took its lowest structure, which they relaxed again on metals and left as it was elsewhere, so another form may be lower in them. Each value is for the lowest structure found in which the adsorbate stays whole, counted from the clean slab and the free adsorbate, and is negative for binding. A member that reacted in every start, or in effect in its lowest structure, is missing. Reactions weren't searched for and no barrier was calculated, so a member with no remark on a lower product may be only metastable too. Members can also differ in their cell, as each one's coverage shows, and unlike surfaces in their slab's thickness and in how fully they're ended."], "members": [{"member": "bare MgO(100)", "note": "0.7 per nm²; Si bonded to the surface's O at 1.65 Å, with 1 Mg–O bond of the slab opened; its class is unchecked against measurements", "r²SCAN+rVV10": -1.79, "rev-vdW-DF2": -1.48, "RPBE-D3": -1.76, "HSE06-D3": -2.38, "ωB97M-V": -1.89}, {"member": "bare α-Al₂O₃(0001)", "note": "0.7 per nm²; Cl bonded to the surface's Al at 2.50 Å; the search also met a lower product of a reaction, at -3.24 eV in r²SCAN+rVV10; its class is unchecked against measurements", "r²SCAN+rVV10": -1.01, "rev-vdW-DF2": -0.85, "RPBE-D3": -0.86, "HSE06-D3": -1.29, "ωB97M-V": -1.07}, {"member": "bare α-quartz SiO₂(0001), closed by siloxane bridges", "note": "0.7 per nm²; no bond to the surface; its class is unchecked against measurements", "r²SCAN+rVV10": -0.42, "rev-vdW-DF2": -0.38, "RPBE-D3": -0.44, "HSE06-D3": -0.62, "ωB97M-V": -0.5}, {"member": "bare anatase TiO₂(101)", "note": "0.9 per nm²; Cl bonded to the surface's Ti at 2.87 Å; the search also met a lower product of a reaction, at -1.92 eV in r²SCAN+rVV10; that product may have a partly filled band, so its energy may depend more than usual on the coverage; its class is unchecked against measurements; its own record has a doubt", "r²SCAN+rVV10": -0.85, "rev-vdW-DF2": -0.65, "RPBE-D3": -0.66, "HSE06-D3": -1.11, "ωB97M-V": -0.95}, {"member": "bare Cu₂O(111)", "note": "0.8 per nm²; Cl bonded to the surface's Cu at 2.14 Å, with 1 Si–Cl bond much stretched, with 1 Cu–O bond of the slab opened; counted from a metastable form of the clean slab; its class is unchecked against measurements; its own record has a doubt. ", "r²SCAN+rVV10": -2.98, "rev-vdW-DF2": -2.58, "RPBE-D3": -2.81, "HSE06-D3": -3.11, "ωB97M-V": -2.63}, {"member": "bare wurtzite ZnO(10-10)", "note": "0.7 per nm²; Si bonded to the surface's O at 1.67 Å; the search also met a lower product of a reaction, at -3.90 eV in r²SCAN+rVV10; its class is unchecked against measurements", "r²SCAN+rVV10": -2.27, "rev-vdW-DF2": -1.89, "RPBE-D3": -1.93, "HSE06-D3": -2.5, "ωB97M-V": -2.41}, {"member": "bare β-Ga₂O₃(010)", "note": "0.7 per nm²; Si bonded to the surface's O at 1.67 Å, with 1 Si–Cl bond much stretched; counted from a metastable form of the clean slab; the search also met a lower product of a reaction, at -5.37 eV in r²SCAN+rVV10; its class is unchecked against measurements; its own record has a doubt", "r²SCAN+rVV10": -3.07, "rev-vdW-DF2": -2.56, "RPBE-D3": -1.93, "HSE06-D3": -3.25, "ωB97M-V": -3.23}, {"member": "bare bixbyite Y₂O₃(111)", "note": "0.5 per nm²; Si bonded to the surface's O at 1.64 Å; the search also met a lower product of a reaction, at -7.39 eV in r²SCAN+rVV10; its class is unchecked against measurements", "r²SCAN+rVV10": -2.45, "rev-vdW-DF2": -2.11, "RPBE-D3": -1.81, "HSE06-D3": -2.85, "ωB97M-V": -2.56}, {"member": "bare monoclinic ZrO₂(-111)", "note": "0.8 per nm²; Si bonded to the surface's O at 1.64 Å; the search also met a lower product of a reaction, at -4.25 eV in r²SCAN+rVV10; its class is unchecked against measurements", "r²SCAN+rVV10": -2.45, "rev-vdW-DF2": -2.04, "RPBE-D3": -1.7, "HSE06-D3": -2.86, "ωB97M-V": -2.72}, {"member": "bare bixbyite In₂O₃(111)", "note": "0.6 per nm²; Cl partly bonded to the surface's In at 2.97 Å; the search also met a lower product of a reaction, at -5.03 eV in r²SCAN+rVV10; that product may have a partly filled band, so its energy may depend more than usual on the coverage; its class is unchecked against measurements; its own record has a doubt", "r²SCAN+rVV10": -1.04, "rev-vdW-DF2": -0.77, "RPBE-D3": -0.77, "HSE06-D3": -1.19, "ωB97M-V": -1.12}, {"member": "bare rutile SnO₂(110)", "note": "0.8 per nm²; Cl partly bonded to the surface's Sn at 2.85 Å; the search also met a lower product of a reaction, at -5.22 eV in r²SCAN+rVV10; that product may have a partly filled band, so its energy may depend more than usual on the coverage; its class is unchecked against measurements; its own record has a doubt", "r²SCAN+rVV10": -1.04, "rev-vdW-DF2": -0.8, "RPBE-D3": -0.68, "HSE06-D3": -1.19, "ωB97M-V": -1.14}, {"member": "bare hexagonal La₂O₃(0001)", "note": "0.8 per nm²; Cl bonded to the surface's La at 2.95 Å; the search also met a lower product of a reaction, at -4.63 eV in r²SCAN+rVV10; its class is unchecked against measurements", "r²SCAN+rVV10": -2.15, "rev-vdW-DF2": -1.81, "RPBE-D3": -1.51, "HSE06-D3": -2.63, "ωB97M-V": -2.19}, {"member": "bare monoclinic HfO₂(-111)", "note": "0.8 per nm²; Si bonded to the surface's O at 1.64 Å; the search also met a lower product of a reaction, at -4.22 eV in r²SCAN+rVV10; its class is unchecked against measurements", "r²SCAN+rVV10": -2.48, "rev-vdW-DF2": -2.01, "RPBE-D3": -1.67, "HSE06-D3": -2.82, "ωB97M-V": -2.73}], "agreement": {"margin": 0.05, "all methods": {"on_each_member's_sign": {"agree": 13, "disagree": 0}, "on_each_pair's_order": {"agree": 59, "disagree": 13, "too_close_to_tell": 6}}, "rev-vdW-DF2 against r²SCAN+rVV10": {"on_each_member's_sign": {"agree": 13, "disagree": 0}, "on_each_pair's_order": {"agree": 71, "disagree": 0, "too_close_to_tell": 7}, "mean_difference": 0.313, "mean_absolute_difference_as_percent_of_the_mean_size": 17.0, "mean_absolute_difference_in_changes_between_members_as_percent_of_their_mean_size": 14.9}, "RPBE-D3 against r²SCAN+rVV10": {"on_each_member's_sign": {"agree": 13, "disagree": 0}, "on_each_pair's_order": {"agree": 62, "disagree": 7, "too_close_to_tell": 9}, "mean_difference": 0.421, "mean_absolute_difference_as_percent_of_the_mean_size": 23.0, "mean_absolute_difference_in_changes_between_members_as_percent_of_their_mean_size": 39.2}, "HSE06-D3 against r²SCAN+rVV10": {"on_each_member's_sign": {"agree": 13, "disagree": 0}, "on_each_pair's_order": {"agree": 71, "disagree": 1, "too_close_to_tell": 6}, "mean_difference": -0.292, "mean_absolute_difference_as_percent_of_the_mean_size": 15.8, "mean_absolute_difference_in_changes_between_members_as_percent_of_their_mean_size": 16.1}, "ωB97M-V against r²SCAN+rVV10": {"on_each_member's_sign": {"agree": 13, "disagree": 0}, "on_each_pair's_order": {"agree": 70, "disagree": 2, "too_close_to_tell": 6}, "mean_difference": -0.0877, "mean_absolute_difference_as_percent_of_the_mean_size": 7.7, "mean_absolute_difference_in_changes_between_members_as_percent_of_their_mean_size": 13.5}}}]}